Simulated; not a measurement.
{"title": "Diffusion of Ti through CsCl-type RuSi, as an interstitial", "series": ["Guests in CsCl-type RuSi, between the sites", "Ti in silicides, between the sites"], "method": "Plane-wave PAW DFT in our DFT code, in a neutral periodic cell of the ideal crystal, of fixed size, at 0 K, with no zero-point energy or spin–orbit coupling. The learned potential PET-OMat-S 1.0 proposed starting structures, and gives none of the values. r²SCAN relaxed them with quicker settings: a 2×2×2 k-mesh, a smearing of 0.2 eV, coarser grids, larger cores for a host's late metals, and plane waves that fade out around 390 eV. r²SCAN's energies are single points at those structures, on a 6×6×6 mesh (interpolated from a coarser one) with that cutoff at 450 eV and a search for lower electronic and magnetic states, and are extrapolated from a smearing of 0.1 eV to none. PBEsol, RPBE and optB86b-vdW gave single points on the coarse mesh, with spin only where r²SCAN has moments and with those structures stretched to each one's own lattice, and take r²SCAN's correction for the mesh.", "search": "The potential found 13 forms and tried 83 paths between them. r²SCAN then made 27 relaxations, screened the saddles that could matter by single points, and made 25 climbing-image elastic bands, from bent starts. No saddle's vibrations were calculated. The search lets the guest push out a host atom that stays near, but adds no other defect to the ideal crystal. This is diffusion through the perfect lattice, while in a real film grain boundaries are often much faster.", "definitions": "The migration barrier is the highest saddle of the lowest path found on which the guest can travel without end, over the defect's lowest form. The highest saddle over the guest's own element is the solution energy plus the barrier. The guest comes from hexagonal close-packed Ti. A relaxation volume is by how much the defect would swell a free crystal, and directions are on the conventional cell's three axes.", "known_errors": "Interstitials' barriers in compounds haven't been checked against measurements. In tests, a final mesh 1.6 times as dense moved 9 barriers by 0.01 eV on average (0.4% of their size, and 0.03 eV at most), and 21 vacancies' formation energies by 0.03 eV on average (1.4% of their size, and 0.13 eV at most). Cells of twice the size moved 14 barriers by 0.09 eV on average (3.0% of their size, and 0.39 eV at most), and 12 vacancies' formation energies by 0.07 eV on average (2.3% of their size, and 0.29 eV at most). VASP in our DFT code's place moved 7 barriers by 0.01 eV on average (0.3% of their size, and 0.02 eV at most), and 4 vacancies' formation energies by 0.01 eV on average (0.3% of their size, and 0.02 eV at most). The search can miss a lower path or form. Of 53 routes that a test searched again, twice as hard and with other potentials, 4 ended with a saddle or a resting form over 0.1 eV lower, and 2 with one that much higher, by up to 23% of the barrier. ", "host": {"name": "CsCl-type RuSi", "structure": "CsCl type", "space_group": "Pm-3m (221)", "r²SCAN lattice constants, Å": [2.914, 2.914, 2.914], "r²SCAN bulk modulus, GPa": 279, "supercell": "108 sites, at least 12.36 Å from their images", "formation energy, eV per atom": {"r²SCAN": -0.65, "PBEsol": -0.71, "RPBE": -0.6, "optB86b-vdW": -0.59}, "r²SCAN mean Bader charges, e": {"Ru": -0.78, "Si": 0.78}, "r²SCAN chemical potentials, in eV from the pure elements'": {"Si-rich": {"Ru": -1.3, "Si": 0.0}}}, "values": {"migration barrier, eV": {"r²SCAN": 2.39, "PBEsol": 2.13, "RPBE": 2.07, "optB86b-vdW": 2.05}, "solution energy, eV": {"r²SCAN": 5.51, "PBEsol": 5.67, "RPBE": 5.11, "optB86b-vdW": 5.13}, "highest saddle over the guest's own element, eV": {"r²SCAN": 7.9, "PBEsol": 7.8, "RPBE": 7.18, "optB86b-vdW": 7.18}, "directions": "That barrier is for travel in all three dimensions.", "with the guest never resting on a host atom's site": {"lowest such form over the lowest of all, eV": {"r²SCAN": 1.93, "PBEsol": 1.66, "RPBE": 1.67, "optB86b-vdW": 1.66}, "migration barrier from that form, eV": {"r²SCAN": 0.71, "PBEsol": 0.59, "RPBE": 0.63, "optB86b-vdW": 0.61}}, "agreement": "r²SCAN, PBEsol, RPBE and optB86b-vdW put the migration barrier from 2.05 to 2.39 eV, a spread of 14% of r²SCAN's value."}, "rates": {"about": "Each is log₁₀ of a rate in s⁻¹, as ν exp(−E/kT) with that functional's energy. ν is 4.9 THz, the frequency in a sine-shaped well of the limiting hop's r²SCAN height, length and mass. That leaves out the entropy and the number of equivalent hops, which can add two or more decades, and an error of 0.1 eV is 0.75 decades at 400 °C.", "one interstitial's passages over the highest saddle": {"100 °C": {"r²SCAN": -19.6, "PBEsol": -16.0, "RPBE": -15.2, "optB86b-vdW": -15.1}, "400 °C": {"r²SCAN": -5.2, "PBEsol": -3.2, "RPBE": -2.8, "optB86b-vdW": -2.7}, "800 °C": {"r²SCAN": 1.5, "PBEsol": 2.7, "RPBE": 3.0, "optB86b-vdW": 3.0}}}, "the lowest form, in r²SCAN": {"form": "The guest is on a site of Si, 0.13 Å from its centre. An atom of Si (2.7 Å from the guest) lies off the sites, 2.12 Å from an atom of Si.", "guest's nearest atoms' distances, Å": {"Ru": [2.6, 2.6, 2.6, 2.6, 2.65, 2.65, 2.66, 2.66], "Si": [2.71, 2.75, 2.96, 2.98, 2.98, 2.98, 3.0]}, "guest's moment, μB": 0.0, "relaxation volume, Å³": 27.8, "atoms around the guest (x y z from it, Å)": "Ru 1.50 -1.39 -1.60; Ru -1.50 -1.39 -1.60; Ru 1.53 1.59 1.37; Ru -1.53 1.59 1.37; Ru 1.48 1.56 -1.56; Ru -1.48 1.56 -1.56; Ru 1.90 -1.39 1.24; Ru -1.90 -1.39 1.24; Si 0.00 -1.40 2.32; Si 0.00 -2.75 -0.01; Si 0.00 0.07 -2.96; Si 0.00 2.98 -0.10; Si 2.97 0.15 -0.16; Si -2.97 0.15 -0.16; Si 0.00 0.64 2.93"}, "the highest saddle, in r²SCAN": {"on a hop in which": "an atom of Si moves 2.21 Å, the guest moves 1.74 Å, an atom of Si moves 1.52 Å and an atom of Ru moves 1.07 Å", "guest's nearest atoms' distances, Å": {"Ru": [2.16, 2.44, 2.53, 2.76], "Si": [2.25, 2.38, 2.57, 2.7]}, "guest's Bader charge, e": 1.14, "guest's Bader volume, Å³": 8.4, "guest's moment, μB": 0.0, "relaxation volume, Å³": 29.6, "atoms around the guest (x y z from it, Å)": "Ru 0.55 1.54 1.42; Si -1.80 -0.67 -1.17; Si 2.17 -0.63 -0.72; Ru 0.55 -2.21 0.89; Ru 0.49 0.99 -2.28; Si -0.91 -0.51 2.35; Si -0.89 2.47 -0.60; Ru -2.45 0.98 0.83; Si 1.81 -0.49 2.20; Ru 0.45 -2.02 -2.11; Si 1.82 2.31 -0.59; Ru -2.42 -2.01 0.77; Ru -2.43 1.25 -2.12"}, "path": {"about": "Energies here are r²SCAN's with the quicker settings, over form A, which is the lowest with the final ones. These hops can be repeated without end, and each round advances the guest by 2.91 Å along [1 0 0] on average.", "forms": {"A": {"energy, eV": 0.0, "form": "The guest is on a site of Si, 0.13 Å from its centre. An atom of Si (2.7 Å from the guest) lies off the sites, 2.12 Å from an atom of Si."}, "B": {"energy, eV": 0.2, "form": "The guest is on a site of Si, 0.13 Å from its centre. An atom of Si (4.5 Å from the guest) lies off the sites, 2.12 Å from an atom of Si."}, "C": {"energy, eV": 2.18, "form": "The guest lies off the sites, 1.01 Å from the nearest. Empty or shared site: Ru (1.0 Å from the guest). An atom of Ru lies off the sites, 2.12 Å from the guest."}}, "hops": [{"from": "A", "to": "B", "in which": "an atom of Si moves 1.33 Å and an atom of Si moves 1.31 Å", "top, eV": 0.52}, {"from": "B", "to": "C", "in which": "an atom of Si moves 2.21 Å, the guest moves 1.74 Å, an atom of Si moves 1.52 Å and an atom of Ru moves 1.07 Å", "top, eV": 2.54}, {"from": "C", "to": "B", "in which": "an atom of Si moves 2.21 Å, the guest moves 1.74 Å, an atom of Si moves 1.52 Å and an atom of Ru moves 1.07 Å", "top, eV": 2.54}, {"from": "B", "to": "A", "in which": "an atom of Si moves 1.33 Å and an atom of Si moves 1.31 Å", "top, eV": 0.52}]}, "run_times": ["r²SCAN relaxation of the perfect supercell, in our DFT code (108 atoms): 90 s on 16 vCPUs (Intel Xeon).", "r²SCAN single points at the full cutoff, on the fine mesh with a search for lower electronic states, and on the coarse mesh, in our DFT code, 6 runs (108 to 109 atoms): 40 to 73 s each on one H100.", "single points in PBEsol, RPBE, optB86b-vdW, in our DFT code, 2 runs (108 to 109 atoms): 11 to 25 s each on one H100.", "relaxations of a reference crystal or molecule in each functional, in our DFT code, 8 runs (2 to 8 atoms): 6 to 13 s each on 8 vCPUs (AMD EPYC).", "a search for forms and paths with the learned potential PET-OMat-S 1.0, which only proposes structures (109 atoms): 3,119 s on 8 vCPUs (AMD EPYC).", "a stretch of the search for the lowest path, which is many r²SCAN relaxations and elastic bands, in our DFT code (109 atoms): 707 s on one H100."]}